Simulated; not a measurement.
{"formula": "La2Mg2Ru", "space_group": "I4/mmm", "property": "plasma frequency and Fermi velocity", "method": {"name": "r²SCAN", "program": "The DFT code and BoltzTraP2 26.3.1", "known_error": "In our tests on 28 metals, its plasma frequencies missed the measured ones by 13% in the median and were mostly too high, most of all in the magnets Fe and FeSn, at 1.7 and 2.6 times the measured."}, "notes": ["BoltzTraP2 interpolated the bands from 2640 irreducible k-points. The sums over the Fermi surface are at 300 K, without spin–orbit coupling. The plasma frequency is Drude's, unscreened. All electrons are taken to have one mean free path λ, which isn't calculated. Correlations that make electrons heavier are left out."], "structure": {"cell": {"a": 3.535, "c": 21.11}, "sites": [["La", "4e", 0, 0, 0.4173], ["Mg", "4e", 0, 0, 0.2088], ["Ru", "2a", 0, 0, 0]], "relaxed_in": "r²SCAN", "starting_structure": "a guess, made by putting other elements into another crystal's structure, and relaxing or resizing it with learned potentials"}, "values": {"plasma_frequency_eV": 4.34, "rms_fermi_velocity_1e5_m_per_s": 5.17, "resistivity_times_mean_free_path_1e-16_ohm_m2": 14.7, "lowest_plasma_frequency_eV": 3.15, "highest_plasma_frequency_eV": 4.82, "resistivity_times_mean_free_path_along_best_axis_1e-16_ohm_m2": 12.4, "resistivity_times_mean_free_path_along_worst_axis_1e-16_ohm_m2": 23.7}, "ground_state": {"method": "r²SCAN", "program": "dft", "energy_above_hull_meV_per_atom": 96, "magnetic_order": "none"}, "notes_on_the_results": {"notes": ["The plasma frequency is 4.82 eV in the ab plane and 3.15 along c, with a root mean square of 4.34. On their own k-mesh, these sums have 0.71 states per eV and atom at the Fermi level.", "The resistivity times λ is 12.4 × 10⁻¹⁶ Ω m² in the ab plane and 23.7 along c, with a harmonic mean of 14.7."]}, "run_times": {"this_property": ["r²SCAN single point with band energies, 6 runs (5 atoms, 324 k-points): from 11 s (bands at 72 k-points) to 33 s (bands at 320 k-points) on 4 vCPUs (Intel Xeon), summing to 2.5 min.", "r²SCAN single point with band energies, 3 runs (5 atoms, 324 k-points): from 10 s (bands at 456 k-points) to 38 s (bands at 2,640 k-points) on 16 vCPUs (Intel Xeon), summing to 66 s.", "BoltzTraP2, band interpolation and Boltzmann transport, 5 runs (5 atoms): from 4 s (4 bands, 72 irreducible k-points) to 74 s (5 bands, 2,640 irreducible k-points) on 4 vCPUs (AMD EPYC), summing to 1.7 min.", "Together these used 35 vCPU-minutes."]}}